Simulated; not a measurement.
{"subject": "Diffusion of Zn along the (10-11)[1-210] symmetric tilt boundary of Ru (hcp)", "series": ["Solutes and the host's own atoms diffusing along the (10-11)[1-210] symmetric tilt boundary of Ru (hcp), in which the moving element changes", "Diffusion of Zn along grain boundaries of Ru (hcp), in which the boundary changes", "Diffusion of Zn along the (10-11)[1-210] symmetric tilt boundary of metals, in which the host changes"], "method": "Plane-wave PAW r²SCAN, at a cutoff of 450 eV, with no spin–orbit coupling, zero-point energy, tunnelling or entropy. The periodic cell has 140 sites and one defect, 8.3 Å from its images. Its size is fixed, as are the atoms at its second boundary, 14.4 Å away. The perfect crystal's cell has 96 sites, and meshes that are about as dense. A learned potential proposed the defect's forms and the hops between them, some of several atoms at once, within about 4.5 Å of the boundary. An optimiser of ours then relaxed on r²SCAN's forces the forms that might be lowest, and the forms and saddles of the lowest routes, aiming at 0.03 eV/Å, on 6 k-points and with a Gaussian smearing of 0.25 eV. Those runs had no spin. It passed by those of the host's hops that the potential, corrected by the case's DFT results, put about 0.3 eV or more under their route's top. Hops in which atoms pass from site to site in a ring round the cell were left out. Each relaxed hop was traced from end to end, in steps that move no atom by more than about 1 Å, so a short one may have no points but its ends and its top. No frequencies were calculated. Each energy is a single point on 29 k-points, with a search for lower electronic states, extrapolated from a smearing of 0.15 eV. There the program solves a few k-points and interpolates to the rest, and the search's trials take a coarser mesh. The other methods are such single points on r²SCAN's deciding structures, on 29 k-points, scaled to their own volume of Ru: PBEsol (360 eV, lengths × 0.9954) and RPBE (360 eV, lengths × 1.0116). Lengths, charges and moments are r²SCAN's. A route is a chain of hops that carries Zn on without end, at least partly along the named direction, and its migration barrier is its highest point over that defect's lowest form. A guest and its vacancy or extra atom travel together, within about half the cell's width, so routes on which they part are left out. Each activation energy counts from the lowest state in its own cell, so where the boundary binds the mover it can have a higher one than the crystal and still carry more. An activation energy adds the cost of forming that defect from the lowest state of Zn in the same cell, with the host's atoms taken from or given to the perfect crystal.", "known_errors": "In random cases without a gap, a second search, twice as hard and on another potential, changed the easiest direction's value by 0.03 eV on average (2% of the mean value), and by over 0.1 eV in 4 of 32, and the other direction's by 0.02 eV on average (1% of the mean value), and by over 0.1 eV in 3 of 32. In tests, mostly of metals' grain boundaries, a new search in a cell of about twice the area changed the easiest direction's value by 0.15 eV on average (8% of the mean value), and by over 0.1 eV in 7 of 12, and the other direction's by 0.13 eV on average (6% of the mean value), and by over 0.1 eV in 3 of 11. One ordered boundary or interface at 0 K isn't a real one, which is more disordered and has many routes.", "lab_check": "This sort missed its lab check, of activation energies in metals. Differences between guests in one metal were off by 0.41 eV, or 148% of their measured size. Differences between metals' self-diffusion were off by 0.50 eV, or 54% of their measured size. Most guests' measurements are of the triple product, which includes segregation, and were compared with the route's top over the guest in the perfect crystal. The median of three of our higher-energy boundaries stood for a polycrystal. Each was taken in its easiest direction, though a real polycrystal needs the harder ones too.", "clean_boundary": {"method": "r²SCAN", "crystal": "hcp", "disorientation_deg": 57.59, "energy_J_m2": 0.591, "excess_volume_A": 0.06, "work_of_separation_J_m2": 5.73, "roomiest_hole_radius_A": 1.89, "roomiest_hole_radius_in_the_bulk_A": 1.89, "repeat_in_coincidence_cells": 1, "found_by": "A search of 1,969 trials on interatomic potentials, ranked by the learned PET-MAD, varied the grains' slide, the boundary's number of atoms and its repeat, at the crystal's composition. r²SCAN relaxed the lowest candidates, and this is the lowest of those that ended soundly, or the simplest that ties with it."}, "in_the_perfect_crystal": [{"defect": "Zn on a site", "searched": {"PET-MAD": {"starts": 5, "forms": 1}, "r²SCAN": {"forms": 1}}, "forms": [{"form": "A", "Zn": {"neighbours_A": {"Ru": [2.67, 2.67, 2.67, 2.67, 2.67, 2.67, 2.72, 2.72, 2.72, 2.72, 2.72, 2.73]}, "next_atom_beyond_those_A": 3.78, "Voronoi_volume_A3": 13.8, "from_the_nearest_Ru_site_A": 0.0, "Bader_charge_e": 0.32}, "over_the_lowest_form_eV": {"r²SCAN": 0.0}}], "lowest_form_over_the_lowest_state_of_Zn_here_eV": {"r²SCAN": 0.0, "PBEsol": 0.0, "RPBE": 0.0}}, {"defect": "Zn in place of Ru, with one Ru vacancy", "searched": {"PET-MAD": {"starts": 40, "forms": 10, "paths": 32}, "r²SCAN": {"forms": 8, "paths": 2, "further_tops_looked_at": 4}}, "forms": [{"form": "A", "Zn": {"neighbours_A": {"Ru": [2.63, 2.63, 2.67, 2.67, 2.69, 2.71, 2.71, 2.71, 2.71, 2.75, 2.75]}, "next_atom_beyond_those_A": 3.73, "Voronoi_volume_A3": 15.0, "from_the_nearest_Ru_site_A": 0.06, "Bader_charge_e": 0.3}, "emptiest_Ru_site_before_it_was_emptied": {"neighbours_A": {"Ru": [2.64, 2.64, 2.64, 2.64, 2.64, 2.64, 2.7, 2.7, 2.7, 2.7, 2.7, 2.7]}, "next_atom_beyond_those_A": 3.78, "Voronoi_volume_A3": 13.5}, "nearest_atom_to_that_site_now_A": 2.58, "Zn_to_that_A": 2.58, "over_the_lowest_form_eV": {"r²SCAN": 0.0}}, {"form": "B", "Zn": {"neighbours_A": {"Ru": [2.65, 2.65, 2.65, 2.65, 2.68, 2.68, 2.69, 2.71, 2.74, 2.75, 2.8]}, "next_atom_beyond_those_A": 3.72, "Voronoi_volume_A3": 15.0, "from_the_nearest_Ru_site_A": 0.05, "Bader_charge_e": 0.29}, "emptiest_Ru_site_before_it_was_emptied": {"neighbours_A": {"Ru": [2.64, 2.64, 2.64, 2.64, 2.64, 2.64, 2.7, 2.7, 2.7, 2.7, 2.7, 2.7]}, "next_atom_beyond_those_A": 3.78, "Voronoi_volume_A3": 13.5}, "nearest_atom_to_that_site_now_A": 2.61, "Zn_to_that_A": 2.65, "over_the_lowest_form_eV": {"r²SCAN": 0.06}}], "lowest_form_over_the_lowest_state_of_Zn_here_eV": {"r²SCAN": 2.55, "PBEsol": 2.76, "RPBE": 2.38}, "main_hops": [{"hop": 1, "between_forms": ["A", "A"], "atoms_that_move_A": [["Zn", 2.51]], "Zn_at_the_top": {"neighbours_A": {"Ru": [2.44, 2.44, 2.44, 2.44]}, "next_atom_beyond_those_A": 2.98, "Voronoi_volume_A3": 17.3, "Bader_charge_e": 0.37}, "top_over_its_two_ends_eV": {"r²SCAN": [0.93, 0.93]}, "top_over_the_lowest_form_eV": {"r²SCAN": 0.93}}, {"hop": 2, "between_forms": ["A", "B"], "atoms_that_move_A": [["Ru", 2.63]], "Ru_at_the_top": {"neighbours_A": {"Ru": [2.43, 2.43, 2.46], "Zn": [2.5]}, "next_atom_beyond_those_A": 2.95, "Voronoi_volume_A3": 17.3, "Bader_charge_e": 0.01}, "top_over_its_two_ends_eV": {"r²SCAN": [2.16, 2.1]}, "top_over_the_lowest_form_eV": {"r²SCAN": 2.16}}], "lowest_route_in_any_direction": {"hops_in_a_repeat": 6, "repeat_A": 4.26, "highest_hop": 2, "migration_barrier_eV": {"r²SCAN": 2.16, "PBEsol": 2.23, "RPBE": 2.02}}}, {"defect": "Zn as an interstitial, or on a site beside an interstitial Ru atom", "not_calculated": "The learned potential put this defect's forms, and any routes that it found, over 1 eV above another's."}], "at_the_boundary": [{"defect": "Zn on a site", "searched": {"PET-MAD": {"starts": 22, "forms": 6}, "r²SCAN": {"forms": 3}}, "forms": [{"form": "A", "Zn": {"height_A": 0.0, "neighbours_A": {"Ru": [2.56, 2.56, 2.62, 2.62, 2.62, 2.62, 2.63, 2.66, 2.66, 2.7, 2.7]}, "next_atom_beyond_those_A": 3.71, "Voronoi_volume_A3": 13.3, "from_the_nearest_Ru_site_A": 0.07, "Bader_charge_e": 0.27}, "over_the_lowest_form_eV": {"r²SCAN": 0.0}}], "lowest_form_over_the_lowest_state_of_Zn_here_eV": {"r²SCAN": 0.0, "PBEsol": 0.0, "RPBE": 0.0}}, {"defect": "Zn in place of Ru, with one Ru vacancy", "searched": {"PET-MAD": {"starts": 134, "forms": 108, "paths": 331}, "r²SCAN": {"forms": 12, "paths": 10, "further_tops_looked_at": 8}}, "forms": [{"form": "A", "Zn": {"height_A": 0.0, "neighbours_A": {"Ru": [2.53, 2.53, 2.59, 2.59, 2.62, 2.65, 2.66, 2.66, 2.69, 2.77]}, "next_atom_beyond_those_A": 3.57, "Voronoi_volume_A3": 14.3, "from_the_nearest_Ru_site_A": 0.08, "Bader_charge_e": 0.25}, "emptiest_Ru_site_before_it_was_emptied": {"height_A": 0.0, "neighbours_A": {"Ru": [2.53, 2.53, 2.61, 2.61, 2.61, 2.61, 2.62, 2.62, 2.62, 2.7, 2.7]}, "next_atom_beyond_those_A": 3.7, "Voronoi_volume_A3": 13.0}, "nearest_atom_to_that_site_now_A": 2.41, "Zn_to_that_A": 2.63, "over_the_lowest_form_eV": {"r²SCAN": 0.0}}, {"form": "B", "Zn": {"height_A": 1.84, "neighbours_A": {"Ru": [2.59, 2.63, 2.66, 2.68, 2.7, 2.7, 2.73, 2.74, 2.74, 2.78, 2.78]}, "next_atom_beyond_those_A": 3.69, "Voronoi_volume_A3": 15.0, "from_the_nearest_Ru_site_A": 0.09, "Bader_charge_e": 0.28}, "emptiest_Ru_site_before_it_was_emptied": {"height_A": 0.0, "neighbours_A": {"Ru": [2.53, 2.53, 2.61, 2.61, 2.61, 2.61, 2.62, 2.62, 2.62, 2.7, 2.7]}, "next_atom_beyond_those_A": 3.7, "Voronoi_volume_A3": 13.0}, "nearest_atom_to_that_site_now_A": 2.42, "Zn_to_that_A": 2.56, "over_the_lowest_form_eV": {"r²SCAN": 0.17}}, {"form": "C", "Zn": {"height_A": 0.07, "neighbours_A": {"Ru": [2.54, 2.57, 2.61, 2.61, 2.61, 2.62, 2.66, 2.67, 2.72, 2.73]}, "next_atom_beyond_those_A": 3.65, "Voronoi_volume_A3": 14.6, "from_the_nearest_Ru_site_A": 0.15, "Bader_charge_e": 0.25}, "emptiest_Ru_site_before_it_was_emptied": {"height_A": 1.88, "neighbours_A": {"Ru": [2.61, 2.61, 2.61, 2.67, 2.68, 2.68, 2.7, 2.7, 2.72, 2.72, 2.72, 2.72]}, "next_atom_beyond_those_A": 3.76, "Voronoi_volume_A3": 13.6}, "nearest_atom_to_that_site_now_A": 2.48, "Zn_to_that_A": 2.48, "over_the_lowest_form_eV": {"r²SCAN": 0.5}}, {"form": "D", "Zn": {"height_A": 0.01, "neighbours_A": {"Ru": [2.53, 2.56, 2.61, 2.62, 2.62, 2.64, 2.65, 2.66, 2.66, 2.7, 2.7]}, "next_atom_beyond_those_A": 3.69, "Voronoi_volume_A3": 13.3, "from_the_nearest_Ru_site_A": 0.05, "Bader_charge_e": 0.27}, "emptiest_Ru_site_before_it_was_emptied": {"height_A": 2.28, "neighbours_A": {"Ru": [2.53, 2.61, 2.63, 2.63, 2.68, 2.68, 2.68, 2.68, 2.7, 2.7, 2.89, 2.89]}, "next_atom_beyond_those_A": 3.7, "Voronoi_volume_A3": 13.7}, "nearest_atom_to_that_site_now_A": 2.39, "Zn_to_that_A": 4.56, "over_the_lowest_form_eV": {"r²SCAN": 0.5}}, {"form": "E", "Zn": {"height_A": 0.06, "neighbours_A": {"Ru": [2.6, 2.62, 2.64, 2.71, 2.73, 2.75, 2.76, 2.79, 2.85, 2.86, 2.95, 2.96]}, "next_atom_beyond_those_A": 3.65, "Voronoi_volume_A3": 15.5, "from_the_nearest_Ru_site_A": 0.06, "Bader_charge_e": 0.32}, "emptiest_Ru_site_before_it_was_emptied": {"height_A": 1.88, "neighbours_A": {"Ru": [2.61, 2.61, 2.61, 2.67, 2.68, 2.68, 2.7, 2.7, 2.72, 2.72, 2.72, 2.72]}, "next_atom_beyond_those_A": 3.76, "Voronoi_volume_A3": 13.6}, "nearest_atom_to_that_site_now_A": 2.49, "Zn_to_that_A": 2.68, "over_the_lowest_form_eV": {"r²SCAN": 0.85}}, {"form": "F", "Zn": {"height_A": 1.89, "neighbours_A": {"Ru": [2.59, 2.61, 2.62, 2.67, 2.69, 2.7, 2.73, 2.74, 2.76, 2.77, 2.79]}, "next_atom_beyond_those_A": 3.67, "Voronoi_volume_A3": 15.1, "from_the_nearest_Ru_site_A": 0.12, "Bader_charge_e": 0.29}, "emptiest_Ru_site_before_it_was_emptied": {"height_A": 0.0, "neighbours_A": {"Ru": [2.62, 2.62, 2.62, 2.7, 2.7, 2.72, 2.72, 2.72, 2.72, 2.89, 2.89, 2.89, 2.89]}, "next_atom_beyond_those_A": 3.77, "Voronoi_volume_A3": 14.1}, "nearest_atom_to_that_site_now_A": 2.56, "Zn_to_that_A": 2.66, "over_the_lowest_form_eV": {"r²SCAN": 0.98}}], "lowest_form_over_the_lowest_state_of_Zn_here_eV": {"r²SCAN": 1.93, "PBEsol": 2.08, "RPBE": 1.8}, "main_hops": [{"hop": 1, "between_forms": ["B", "C"], "atoms_that_move_A": [["Zn", 2.43]], "Zn_at_the_top": {"height_A": 0.81, "neighbours_A": {"Ru": [2.38, 2.44, 2.46, 2.47, 2.81, 2.94, 2.96, 2.98]}, "next_atom_beyond_those_A": 3.42, "Voronoi_volume_A3": 16.8, "Bader_charge_e": 0.35}, "top_over_its_two_ends_eV": {"r²SCAN": [1.12, 0.79]}, "top_over_the_lowest_form_eV": {"r²SCAN": 1.28}}, {"hop": 2, "between_forms": ["E", "F"], "atoms_that_move_A": [["Zn", 2.61]], "Zn_at_the_top": {"height_A": 1.07, "neighbours_A": {"Ru": [2.42, 2.44, 2.48, 2.48]}, "next_atom_beyond_those_A": 2.87, "Voronoi_volume_A3": 17.6, "Bader_charge_e": 0.36}, "top_over_its_two_ends_eV": {"r²SCAN": [0.86, 0.73]}, "top_over_the_lowest_form_eV": {"r²SCAN": 1.71}}, {"hop": 3, "between_forms": ["D", "D"], "atoms_that_move_A": [["Ru", 2.64]], "Ru_at_the_top": {"height_A": 2.1, "neighbours_A": {"Ru": [2.43, 2.52, 2.54, 2.55, 2.63, 2.64, 2.68, 2.69]}, "next_atom_beyond_those_A": 3.49, "Voronoi_volume_A3": 16.3, "Bader_charge_e": 0.06}, "top_over_its_two_ends_eV": {"r²SCAN": [1.34, 1.34]}, "top_over_the_lowest_form_eV": {"r²SCAN": 1.84}}, {"hop": 4, "between_forms": ["D", "C"], "atoms_that_move_A": [["Ru", 2.51]], "Ru_at_the_top": {"height_A": 1.9, "neighbours_A": {"Ru": [2.5, 2.51, 2.53, 2.54]}, "next_atom_beyond_those_A": 2.87, "Voronoi_volume_A3": 17.2, "Bader_charge_e": 0.03}, "top_over_its_two_ends_eV": {"r²SCAN": [1.37, 1.38]}, "top_over_the_lowest_form_eV": {"r²SCAN": 1.87}}, {"hop": 5, "between_forms": ["B", "F"], "atoms_that_move_A": [["Ru", 2.63]], "Ru_at_the_top": {"height_A": 0.0, "neighbours_A": {"Ru": [2.45, 2.45, 2.47, 2.87, 2.91, 2.97, 2.98, 3.16, 3.16], "Zn": [2.5]}, "next_atom_beyond_those_A": 3.63, "Voronoi_volume_A3": 17.1, "Bader_charge_e": 0.01}, "top_over_its_two_ends_eV": {"r²SCAN": [2.37, 1.55]}, "top_over_the_lowest_form_eV": {"r²SCAN": 2.54}}], "lowest_route_along_[1-210]": {"hops_in_a_repeat": 6, "repeat_A": {"[1-210]": 2.7, "[10-1-2]": 0.0}, "highest_hop": 4, "migration_barrier_eV": {"r²SCAN": 1.87, "PBEsol": 1.96, "RPBE": 1.73}}, "lowest_route_along_[10-1-2]": {"hops_in_a_repeat": 9, "repeat_A": {"[1-210]": 1.35, "[10-1-2]": 4.86}, "highest_hop": 5, "migration_barrier_eV": {"r²SCAN": 2.54, "PBEsol": 2.64, "RPBE": 2.34}}}, {"defect": "Zn as an interstitial, or on a site beside an interstitial Ru atom", "not_calculated": "The learned potential put this defect's forms, and any routes that it found, over 1 eV above another's."}], "result": {"in the perfect crystal": {"carried_in_r²SCAN_by": "Zn in place of Ru, with one Ru vacancy", "activation_energy_eV": {"r²SCAN": 4.71, "PBEsol": 4.98, "RPBE": 4.4}}, "along [1-210]": {"carried_in_r²SCAN_by": "Zn in place of Ru, with one Ru vacancy", "activation_energy_eV": {"r²SCAN": 3.8, "PBEsol": 4.04, "RPBE": 3.53}}, "along [10-1-2]": {"carried_in_r²SCAN_by": "Zn in place of Ru, with one Ru vacancy", "activation_energy_eV": {"r²SCAN": 4.47, "PBEsol": 4.72, "RPBE": 4.14}}, "easiest_top_over_the_lowest_state_in_the_perfect_crystal_eV": {"r²SCAN": 3.26, "PBEsol": 3.47, "RPBE": 3.05}, "easiest_direction_less_the_perfect_crystal_eV": {"r²SCAN": -0.91, "PBEsol": -0.95, "RPBE": -0.88}, "with_the_segregation_energy_counted": {"about": "That difference plus the segregation energy is the change in the activation energy of the flux of Zn, while it's dilute and in equilibrium with the perfect crystal. A strongly bound one soon fills its sites, and then gains less."}, "log10_rates": {"about": "The common logarithm of (kT/h) exp(−E/kT), per second, with that activation energy as E. The prefactor is assumed, and entropies and correlation are left out, so it may be off by a few powers of ten.", "at_100_C": {"easiest direction": {"r²SCAN": -38.4, "PBEsol": -41.7, "RPBE": -34.8, "spread": 6.9}, "perfect crystal": {"r²SCAN": -50.7, "PBEsol": -54.4, "RPBE": -46.5, "spread": 7.9}}, "at_400_C": {"easiest direction": {"r²SCAN": -15.3, "PBEsol": -17.1, "RPBE": -13.3, "spread": 3.8}, "perfect crystal": {"r²SCAN": -22.1, "PBEsol": -24.1, "RPBE": -19.8, "spread": 4.3}}}}, "structures": {"of": "Zn in place of Ru, with one Ru vacancy, at the boundary, relaxed in r²SCAN", "cell_A": [[6.7603, -4.8633, 0.0], [6.7603, 4.8633, 0.0], [0.0, 0.0, 28.8611]], "boundary_at_z_A": 14.43, "symbols": "Ru Ru Ru Ru Ru Ru Ru Ru Ru Ru Ru Ru Ru Ru Ru Ru Ru Ru Ru Ru Ru Ru Ru Ru Ru Ru Ru Ru Ru Ru Ru Ru Ru Ru Ru Ru Ru Ru Ru Ru Ru Ru Ru Ru Ru Ru Ru Ru Ru Ru Ru Ru Ru Ru Ru Ru Ru Ru Ru Ru Ru Ru Ru Ru Ru Ru Ru Ru Ru Ru Ru Ru Ru Ru Ru Ru Ru Ru Ru Ru Ru Ru Ru Ru Ru Ru Ru Ru Ru Ru Ru Ru Ru Ru Ru Ru Ru Ru Ru Ru Ru Ru Ru Ru Ru Ru Ru Ru Ru Ru Ru Ru Ru Ru Ru Ru Ru Ru Ru Ru Ru Ru Ru Ru Ru Ru Ru Ru Ru Ru Ru Ru Ru Ru Ru Ru Ru Ru Zn", "lowest_form_A": [[2.03, 2.2, 0.0], [0.68, 4.43, 0.0], [0.68, 0.77, 1.88], [0.68, 0.77, 26.98], [4.73, 2.2, 0.0], [3.38, 4.43, 0.0], [3.38, 0.77, 1.88], [3.38, 0.77, 26.98], [7.44, 2.2, 0.0], [6.08, 4.43, 0.0], [6.08, 0.77, 1.88], [6.08, 0.77, 26.98], [10.14, 2.2, 0.0], [8.79, 4.43, 0.0], [8.79, 0.77, 1.88], [8.79, 0.77, 26.98], [12.84, 2.2, 0.0], [11.49, 4.43, 0.0], [11.49, 0.77, 1.88], [11.49, 0.77, 26.98], [0.67, 3.35, 2.28], [2.03, 1.86, 3.98], [-0.68, 4.47, 4.3], [0.67, 2.98, 6.03], [2.02, 0.74, 6.38], [-0.68, 4.11, 8.1], [0.67, 1.87, 8.44], [2.03, 0.39, 10.15], [-0.7, 3.01, 10.5], [0.68, 1.53, 12.17], [0.67, 4.09, 12.56], [-0.66, 2.69, 14.43], [0.67, 4.09, 16.3], [0.68, 1.53, 16.69], [-0.7, 3.01, 18.37], [2.03, 0.39, 18.71], [0.67, 1.86, 20.42], [-0.68, 4.11, 20.77], [2.02, 0.74, 22.48], [0.67, 2.99, 22.83], [-0.68, 4.47, 24.56], [2.03, 1.85, 24.88], [0.68, 3.34, 26.58], [3.38, 3.35, 2.28], [4.73, 1.85, 3.98], [2.03, 4.47, 4.31], [3.38, 2.99, 6.03], [4.73, 0.74, 6.38], [2.03, 4.11, 8.09], [3.38, 1.86, 8.44], [4.72, 0.38, 10.16], [2.04, 2.98, 10.49], [3.37, 1.5, 12.27], [3.38, 4.08, 12.56], [2.06, 2.7, 14.43], [3.38, 4.08, 16.3], [3.37, 1.5, 16.59], [2.04, 2.98, 18.37], [4.72, 0.38, 18.7], [3.38, 1.86, 20.42], [2.03, 4.11, 20.77], [4.73, 0.74, 22.48], [3.38, 2.99, 22.83], [2.03, 4.47, 24.56], [4.73, 1.85, 24.88], [3.38, 3.34, 26.58], [6.08, 3.34, 2.28], [7.44, 1.85, 3.99], [4.73, 4.47, 4.31], [6.08, 2.98, 6.03], [7.43, 0.74, 6.38], [4.73, 4.11, 8.09], [6.08, 1.87, 8.43], [7.44, 0.38, 10.15], [4.73, 2.99, 10.51], [6.07, 1.5, 12.18], [6.06, 4.09, 12.53], [4.66, 2.65, 14.43], [6.04, 0.42, 14.43], [6.06, 4.09, 16.33], [6.07, 1.5, 16.69], [4.73, 2.99, 18.36], [7.44, 0.38, 18.71], [6.08, 1.87, 20.43], [4.73, 4.11, 20.77], [7.43, 0.74, 22.48], [6.08, 2.98, 22.83], [4.73, 4.47, 24.56], [7.44, 1.85, 24.87], [6.08, 3.34, 26.58], [8.79, 3.34, 2.28], [10.14, 1.86, 3.99], [7.44, 4.47, 4.31], [8.79, 2.98, 6.03], [10.14, 0.74, 6.38], [7.44, 4.12, 8.09], [8.79, 1.87, 8.43], [10.14, 0.38, 10.15], [7.45, 3.0, 10.5], [8.79, 1.5, 12.17], [8.81, 4.08, 12.53], [7.45, 2.64, 14.43], [8.78, 0.42, 14.43], [8.81, 4.08, 16.33], [8.79, 1.5, 16.69], [7.45, 3.0, 18.36], [10.14, 0.38, 18.71], [8.79, 1.87, 20.43], [7.43, 4.11, 20.77], [10.14, 0.74, 22.48], [8.79, 2.98, 22.83], [7.44, 4.47, 24.55], [10.14, 1.85, 24.87], [8.79, 3.34, 26.58], [11.49, 3.34, 2.28], [12.84, 1.85, 3.98], [10.14, 4.47, 4.31], [11.49, 2.98, 6.03], [12.84, 0.74, 6.38], [10.14, 4.12, 8.08], [11.49, 1.87, 8.43], [12.84, 0.38, 10.16], [10.12, 3.0, 10.48], [11.49, 1.5, 12.17], [11.48, 4.11, 12.56], [10.14, 2.67, 14.43], [11.5, 0.42, 14.43], [11.48, 4.11, 16.3], [11.49, 1.5, 16.69], [10.12, 3.0, 18.38], [12.84, 0.38, 18.7], [11.49, 1.87, 20.43], [10.14, 4.11, 20.78], [12.84, 0.74, 22.48], [11.49, 2.98, 22.83], [10.14, 4.47, 24.56], [12.84, 1.85, 24.88], [11.49, 3.34, 26.58], [0.75, 0.4, 14.43]], "top_of_the_easiest_route_A": [[2.03, 2.2, 0.0], [0.68, 4.43, 0.0], [0.68, 0.77, 1.88], [0.68, 0.77, 26.98], [4.73, 2.2, 0.0], [3.38, 4.43, 0.0], [3.38, 0.77, 1.88], [3.38, 0.77, 26.98], [7.44, 2.2, 0.0], [6.08, 4.43, 0.0], [6.08, 0.77, 1.88], [6.08, 0.77, 26.98], [10.14, 2.2, 0.0], [8.79, 4.43, 0.0], [8.79, 0.77, 1.88], [8.79, 0.77, 26.98], [12.84, 2.2, 0.0], [11.49, 4.43, 0.0], [11.49, 0.77, 1.88], [11.49, 0.77, 26.98], [0.67, 3.34, 2.28], [2.02, 1.85, 3.98], [-0.68, 4.47, 4.3], [0.68, 2.98, 6.02], [2.03, 0.74, 6.37], [-0.68, 4.09, 8.07], [0.66, 1.86, 8.43], [2.02, 0.37, 10.15], [-0.68, 3.0, 10.47], [0.7, 1.53, 12.14], [0.7, 4.03, 12.58], [-0.65, 2.69, 14.39], [0.66, 4.11, 16.27], [0.68, 1.55, 16.68], [-0.68, 2.99, 18.38], [2.02, 0.39, 18.73], [0.67, 1.87, 20.44], [-0.68, 4.12, 20.78], [2.03, 0.74, 22.49], [0.68, 2.99, 22.84], [-0.68, 4.47, 24.56], [2.03, 1.86, 24.88], [0.68, 3.35, 26.58], [3.38, 3.34, 2.28], [4.73, 1.85, 3.98], [2.03, 4.47, 4.3], [3.38, 2.98, 6.02], [4.73, 0.74, 6.36], [2.0, 4.11, 8.1], [3.37, 1.87, 8.42], [4.74, 0.37, 10.13], [2.02, 2.98, 10.47], [3.43, 1.5, 12.14], [3.43, 4.06, 12.53], [2.0, 2.67, 14.45], [3.36, 0.4, 14.41], [3.38, 4.12, 16.34], [3.37, 1.5, 16.71], [2.03, 3.0, 18.39], [4.74, 0.38, 18.72], [3.38, 1.87, 20.44], [2.03, 4.12, 20.78], [4.73, 0.75, 22.49], [3.38, 2.99, 22.84], [2.03, 4.47, 24.56], [4.73, 1.86, 24.88], [3.38, 3.34, 26.58], [6.08, 3.34, 2.28], [7.44, 1.85, 3.98], [4.73, 4.47, 4.3], [6.08, 2.99, 6.02], [7.43, 0.75, 6.36], [4.73, 4.11, 8.06], [6.08, 1.85, 8.42], [7.43, 0.37, 10.14], [4.71, 3.01, 10.4], [6.02, 2.81, 12.53], [4.67, 2.66, 14.64], [6.06, 0.51, 14.26], [6.08, 4.1, 16.36], [6.09, 1.5, 16.68], [4.75, 3.01, 18.39], [7.44, 0.38, 18.73], [6.08, 1.87, 20.44], [4.73, 4.12, 20.79], [7.44, 0.75, 22.49], [6.08, 2.99, 22.84], [4.73, 4.47, 24.56], [7.44, 1.86, 24.88], [6.08, 3.34, 26.58], [8.79, 3.34, 2.28], [10.14, 1.85, 3.98], [7.44, 4.47, 4.3], [8.79, 2.98, 6.02], [10.13, 0.74, 6.37], [7.43, 4.11, 8.06], [8.78, 1.87, 8.42], [10.14, 0.37, 10.14], [7.44, 3.01, 10.42], [8.73, 1.5, 12.16], [8.77, 4.04, 12.52], [7.52, 2.6, 14.56], [8.83, 0.4, 14.41], [8.82, 4.09, 16.36], [8.79, 1.49, 16.7], [7.44, 3.0, 18.4], [10.15, 0.38, 18.72], [8.79, 1.87, 20.44], [7.44, 4.12, 20.79], [10.14, 0.75, 22.49], [8.79, 2.99, 22.84], [7.44, 4.47, 24.56], [10.14, 1.86, 24.88], [8.79, 3.34, 26.58], [11.49, 3.34, 2.28], [12.84, 1.85, 3.98], [10.14, 4.47, 4.3], [11.48, 2.98, 6.02], [12.84, 0.74, 6.37], [10.15, 4.11, 8.1], [11.49, 1.85, 8.43], [12.84, 0.38, 10.19], [10.12, 2.99, 10.48], [11.5, 1.5, 12.14], [11.45, 4.03, 12.56], [10.16, 2.65, 14.46], [11.56, 0.37, 14.37], [11.5, 4.13, 16.29], [11.5, 1.51, 16.67], [10.14, 3.01, 18.37], [12.85, 0.39, 18.73], [11.5, 1.88, 20.44], [10.14, 4.11, 20.78], [12.84, 0.74, 22.5], [11.49, 2.99, 22.84], [10.14, 4.47, 24.56], [12.84, 1.86, 24.88], [11.49, 3.34, 26.58], [0.65, 0.34, 14.38]]}, "run_times": ["search for forms and paths on the learned potential PET-MAD, 14 runs (95 to 140 atoms): 2 to 3,648 s each on 8 vCPUs (AMD EPYC, Intel Xeon).", "search for forms and paths on the learned potential PET-MAD, 2 runs (139 to 141 atoms): 628 to 5,653 s each on 16 vCPUs (AMD EPYC, Intel Xeon).", "force constants on the learned potential PET-MAD, from which DFT's optimiser starts, 10 runs (139 to 140 atoms): 39 to 191 s each on 8 vCPUs (AMD EPYC, Intel Xeon).", "r²SCAN relaxations of forms, paths and saddles in the DFT code, 12 runs (139 to 140 atoms): 13 to 81 s each on one H100.", "r²SCAN single point, with a search for lower electronic states, in the DFT code, 12 runs (139 to 140 atoms): 46 to 77 s each on one H100.", "PBEsol stresses of the perfect crystal, for its lattice, in the DFT code (2 atoms): 13 s on 16 vCPUs (AMD EPYC).", "PBEsol single point, with a search for lower electronic states, in the DFT code, 5 runs (139 to 140 atoms): 23 to 42 s each on one H100.", "RPBE stresses of the perfect crystal, for its lattice, in the DFT code (2 atoms): 13 s on 16 vCPUs (AMD EPYC).", "RPBE single point, with a search for lower electronic states, in the DFT code, 5 runs (139 to 140 atoms): 24 to 31 s each on one H100.", "r²SCAN single point, with a search for lower electronic states, in the DFT code (140 atoms): 725 s on 16 vCPUs (AMD EPYC).", "PBEsol single point, with a search for lower electronic states, in the DFT code (140 atoms): 348 s on 16 vCPUs (AMD EPYC).", "RPBE single point, with a search for lower electronic states, in the DFT code (140 atoms): 343 s on 16 vCPUs (AMD EPYC).", "r²SCAN relaxations of forms, paths and saddles in the DFT code, 10 runs (95 to 96 atoms): 195 to 823 s each on 8 vCPUs (AMD EPYC 9755, Intel Xeon).", "r²SCAN single point, with a search for lower electronic states, in the DFT code, 6 runs (95 to 96 atoms): 676 to 1,959 s each on 8 vCPUs (AMD EPYC, AMD EPYC 9755).", "PBEsol single point, with a search for lower electronic states, in the DFT code, 4 runs (95 to 96 atoms): 238 to 548 s each on 8 vCPUs (AMD EPYC, AMD EPYC 9755, Intel Xeon).", "RPBE single point, with a search for lower electronic states, in the DFT code, 4 runs (95 to 96 atoms): 251 to 640 s each on 8 vCPUs (AMD EPYC, AMD EPYC 9755, Intel Xeon)."]}